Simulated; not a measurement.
{"formula": "Rh4Sn3Te", "space_group": "Pm", "property": "orbital make-up of the electronic states", "method": {"name": "r²SCAN, with Löwdin's projections of the states", "program": "our DFT code", "known_error": "In our tests on 61 crystals, our DFT code and VASP agreed within 0.05 eV on a centre and 1 point on a share nine times in ten, but another choice of orbitals often changes a share by 10 to 60% of itself, and typically moves a centre by 0.1 eV, or by 0.3 for an early metal's d and 0.7 for a metal's p."}, "notes": ["Our DFT code projects the states on free atoms' orbitals, made orthogonal by Löwdin's method, and our own script averages over energy, so counts and shares are approximate.", "A shell's centre is the mean energy of the middle 80% of its filled states, over all its element's atoms, and its marks are the means around their 10% and 90% points. Its count includes its share of the bonds, so a formally empty shell has one too.", "Energies are from the Fermi level, and states are counted down to −12 eV, or −17 for Sn 5s, Sn 5p, Te 5s and Te 5p. A shell may have gaps between its marks, so its centre is a mean and needn't be a level. Weight in a distant band can pull a mark far out, and the centre too.", "Densities of states are of both spins, and are converged to about 5%, except beside narrow peaks and in dips. Those at the Fermi level are averaged over about 0.1 eV, so beside a steep edge they take in its tail.", "The rest of the states lies in shells that aren't named, such as most elements' outer s, or in no orbital, as between the atoms. Most metals' empty p shells aren't projected on, so their neighbours' counts and shares take in part of that weight.", "These states are calculated without spin–orbit coupling, which would split Sn 5p and Te 5p."], "structure": {"cell": {"a": 5.849, "b": 3.893, "c": 6.553, "beta": 90.08}, "sites": [["Rh", "1a", 0, 0, 0], ["Rh", "1a", 0.4935, 0, 0.0922], ["Rh", "1b", 0.0127, 0.5, 0.5851], ["Rh", "1b", 0.5066, 0.5, 0.495], ["Sn", "1a", 0.3087, 0, 0.7085], ["Sn", "1a", 0.7959, 0, 0.3884], ["Sn", "1b", 0.7023, 0.5, 0.8783], ["Te", "1b", 0.1999, 0.5, 0.2101]], "relaxed_in": "r²SCAN", "starting_structure": "a guess, made by putting other elements into another crystal's structure, and relaxing or resizing it with learned potentials"}, "values": {"filled_shells": {"Rh 4d": {"electrons_per_atom": 8.5, "centre_eV": -2.49, "lower_mark_eV": -4.6, "upper_mark_eV": -1.0}, "Sn 5s": {"electrons_per_atom": 1.4, "centre_eV": -7.71, "lower_mark_eV": -9.5, "upper_mark_eV": -3.5}, "Sn 5p": {"electrons_per_atom": 2.5, "centre_eV": -3.35, "lower_mark_eV": -6.8, "upper_mark_eV": -0.8}, "Te 5s": {"electrons_per_atom": 1.7, "centre_eV": -12.72, "lower_mark_eV": -13.3, "upper_mark_eV": -7.1}, "Te 5p": {"electrons_per_atom": 3.8, "centre_eV": -4.82, "lower_mark_eV": -6.8, "upper_mark_eV": -1.4}}, "states_at_the_fermi_level_per_eV_per_atom": 0.22, "mean_states_per_eV_per_atom_in_ranges_from_the_fermi_level": {"−1.5 to 0 eV": 0.8, "−0.3 to 0 eV": 0.31, "0 to 0.3 eV": 0.2, "0 to 1.5 eV": 0.34}, "shares_at_the_fermi_level_percent": {"Rh 4d": 53, "Sn 5p": 24, "Te 5p": 12, "Sn 5s": 4, "Te 5s": 2, "the rest": 5}, "states_at_the_fermi_level_per_eV_per_atom_of_its_element": {"Rh 4d": 0.23, "Sn 5s": 0.025, "Sn 5p": 0.14, "Te 5s": 0.035, "Te 5p": 0.21}}, "ground_state": {"method": "r²SCAN", "program": "our DFT code", "energy_above_hull_meV_per_atom": 0, "magnetic_order": "none"}, "notes_on_the_results": {"notes": ["Within 1.5 eV of the Fermi level the density of states, per eV and atom and averaged over about 0.1 eV, is highest (1.62) at −1.40 eV. Within 1.5 eV of the Fermi level it is lowest (0.20) at +0.20 eV."]}, "run_times": {"this_property": ["Our DFT code, r²SCAN single point with density of states (8 atoms, 324 k-points, 1,870-point k-mesh for the density of states): 59 s on 16 vCPUs (AMD EPYC)."]}}